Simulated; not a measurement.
{"material": "amorphous Si₁₉Ga₁₄Ge₇Se₆₀", "family": "chalcogenide glasses", "design": {"Ge": 7, "As": 0, "Sb": 0, "Si": 19, "Ga": 14, "chalcogens": {"Se": 100}}, "nominal_atomic_percent": {"Si": 19, "Ga": 14, "Ge": 7, "Se": 60.0}, "method": "One small cell of this glass, which a learned potential quenched from the melt. r²SCAN-D3 in the DFT code relaxed the atoms without spin, in a cell whose volume the potential had set, and HSE06 was run on the result. A gap lies between a cell's highest filled and lowest empty levels at Γ. The gap without tail states leaves about four orbitals per hundred atoms out of each band. The formation energy is from the elements' crystals, with no correction. The quench is many orders of magnitude faster than any real melt's, and the glass has no hydrogen or pores, so a deposited film may be denser or lighter. This composition may crystallise or unmix when it is really melted. In tests r²SCAN-D3 lowered the potential's resting cells by 20 to 75 meV/atom, so the potential's structures are approximate.", "check_against_measurements": "None of these values has been checked against measurements.", "atoms_in_the_cell": {"Ga": 10, "Ge": 5, "Se": 46, "Si": 15}, "shows_crystalline_order": false, "formation_energy_ev_per_atom": -0.388, "r2scan_gap_ev": 1.386, "r2scan_gap_without_tail_states_ev": 2.024, "hse06_gap_ev": 1.814, "hse06_gap_without_tail_states_ev": 2.509, "relaxation": {"converged": true, "steps": 14, "energy_change_ev": -3.822, "largest_force_left_ev_per_angstrom": 0.04}, "structure_from_the_learned_potential": {"cubic_cell_side_angstrom": 13.054, "positions_angstrom": {"Ga": [[0.357, 2.892, 12.393], [11.522, 12.089, 2.099], [12.435, 0.133, 5.273], [12.751, 12.953, 11.825], [12.203, 6.418, 10.249], [8.333, 12.043, 0.213], [11.496, 9.452, 12.244], [3.361, 1.245, 5.333], [7.657, 2.005, 12.548], [0.94, 1.666, 8.294]], "Ge": [[10.74, 1.44, 1.967], [10.626, 0.277, 8.185], [11.537, 4.116, 9.314], [3.653, 10.605, 1.342], [0.424, 7.251, 5.338]], "Se": [[12.934, 3.69, 7.177], [0.629, 8.043, 9.14], [1.352, 1.372, 10.708], [9.813, 11.154, 7.371], [5.116, 2.276, 4.058], [10.012, 4.236, 4.27], [3.579, 8.142, 11.332], [9.508, 4.301, 7.975], [6.598, 9.783, 6.79], [3.956, 12.856, 2.275], [8.244, 1.009, 1.631], [10.003, 10.465, 0.993], [11.867, 11.173, 10.608], [11.253, 1.723, 12.575], [11.1, 7.82, 4.869], [7.34, 12.189, 4.437], [6.096, 10.979, 0.18], [0.73, 12.069, 0.905], [5.217, 9.322, 3.262], [6.034, 4.679, 6.895], [6.901, 7.182, 0.211], [10.372, 6.447, 1.405], [10.358, 7.673, 11.118], [7.111, 9.38, 10.172], [0.318, 8.652, 0.528], [6.284, 5.841, 10.01], [10.245, 1.288, 5.777], [1.609, 8.997, 4.016], [6.851, 0.521, 7.748], [4.243, 11.883, 9.938], [1.158, 1.485, 4.153], [3.433, 1.821, 7.741], [2.038, 2.739, 1.045], [0.023, 12.623, 7.555], [11.968, 11.173, 4.209], [6.605, 5.593, 3.416], [3.762, 11.811, 5.973], [3.352, 6.638, 1.611], [8.834, 3.977, 11.887], [7.987, 12.948, 11.002], [5.452, 3.816, 0.193], [2.802, 4.979, 8.965], [3.077, 5.34, 5.055], [0.324, 5.622, 3.028], [4.074, 7.922, 7.615], [0.449, 5.4, 12.275]], "Si": [[5.204, 4.407, 4.785], [2.738, 7.242, 9.346], [6.237, 11.348, 10.99], [3.454, 7.784, 3.604], [1.886, 0.72, 2.016], [4.011, 5.703, 7.16], [4.679, 12.873, 7.912], [10.774, 3.467, 6.301], [5.648, 10.79, 5.017], [5.828, 7.759, 11.169], [11.168, 6.042, 3.502], [5.449, 5.76, 1.473], [6.921, 5.138, 12.063], [12.611, 6.59, 1.039], [7.764, 11.748, 6.665]]}}, "structure_relaxed_by_dft": {"cubic_cell_side_angstrom": 13.054, "positions_angstrom": {"Ga": [[0.141, 3.0, 12.458], [11.047, 12.272, 2.175], [12.483, 12.989, 5.404], [12.81, 12.991, 11.896], [12.066, 6.375, 10.183], [8.131, 11.823, 0.05], [11.31, 9.461, 12.221], [3.416, 1.274, 5.136], [6.704, 1.76, 12.051], [1.052, 1.491, 8.385]], "Ge": [[10.238, 1.577, 1.794], [10.926, 12.907, 8.639], [11.48, 3.978, 9.621], [2.968, 10.452, 1.801], [0.725, 7.533, 4.989]], "Se": [[0.069, 3.6, 7.521], [0.594, 8.0, 9.219], [1.399, 1.498, 10.809], [9.817, 10.936, 7.617], [5.117, 2.335, 3.851], [10.71, 3.878, 4.319], [3.574, 8.073, 11.338], [9.655, 4.389, 7.954], [6.581, 9.896, 6.675], [3.697, 12.828, 2.278], [7.938, 0.791, 1.282], [9.848, 10.387, 0.959], [12.205, 11.111, 10.652], [11.18, 1.656, 12.456], [11.288, 7.681, 5.052], [7.772, 12.311, 4.432], [5.842, 10.929, 12.897], [0.444, 12.171, 1.086], [5.4, 9.783, 2.998], [6.037, 4.756, 6.784], [6.898, 7.272, 0.102], [10.442, 6.172, 1.568], [10.271, 7.668, 11.117], [7.12, 9.188, 9.939], [0.175, 8.719, 0.507], [6.496, 5.834, 9.973], [10.466, 1.153, 6.156], [1.985, 9.573, 4.05], [6.998, 0.614, 7.657], [4.361, 11.881, 9.716], [1.086, 1.484, 4.302], [3.482, 1.818, 7.592], [1.79, 2.795, 1.148], [0.291, 12.401, 7.605], [11.75, 11.165, 4.187], [6.447, 5.733, 3.381], [4.004, 12.002, 5.801], [3.413, 7.228, 1.814], [8.697, 3.818, 12.107], [8.206, 12.54, 10.746], [5.013, 4.302, 0.056], [2.966, 4.943, 9.153], [2.935, 4.932, 5.274], [0.559, 5.834, 2.946], [3.879, 7.883, 7.514], [0.447, 5.423, 12.263]], "Si": [[5.102, 4.405, 4.73], [2.675, 7.221, 9.368], [6.365, 11.203, 10.736], [3.921, 8.079, 4.073], [1.707, 0.77, 2.087], [3.964, 5.629, 7.212], [4.859, 12.956, 7.799], [10.997, 3.347, 6.53], [5.962, 11.017, 4.802], [5.798, 7.713, 11.016], [11.385, 5.946, 3.651], [5.283, 6.083, 1.431], [6.95, 5.09, 12.07], [12.598, 6.628, 0.974], [7.954, 11.742, 6.677]]}}, "run_times": ["a learned potential's quench at 0.5 K/ps in LAMMPS, 4 melts to a run, 4 runs (400 atoms): 5,948 to 6,018 s each on 4 vCPUs (AMD EPYC).", "a learned potential's quench of 6 small cells in LAMMPS (82 atoms): 525 s on 4 vCPUs (AMD EPYC).", "r²SCAN-D3 relaxation, 6 runs (76 to 82 atoms): 85 to 558 s each on 16 vCPUs (AMD EPYC).", "r²SCAN-D3 single point, 6 runs (76 to 82 atoms): 11 to 19 s each on 16 vCPUs (AMD EPYC, Intel Xeon).", "HSE06 single point, 6 runs (76 to 82 atoms): 27 to 45 s each on 16 vCPUs (AMD EPYC, Intel Xeon)."]}